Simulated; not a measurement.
{"material": "R-3m PdCoO₂(01-12) on Pm-3m RbHgF₃(110)", "family": "metals on semiconductors and insulators", "design": {"substrate": "RbHgF3", "film": "PdCoO2", "fit": 1}, "method": "One abrupt interface between two stoichiometric slabs in vacuum, at 0 K, with the film strained to the substrate. Indices are on the axes of each space group's standard setting. Each crystal was relaxed beforehand in r²SCAN+rVV10 in VASP. The learned potential PET-MAD ranked its faces and endings, and with D3 chose the arrangement, and but for magnetic metals and some other magnets set the film's thinning and inner displacements and each slab's far face, which DFT holds as they are. r²SCAN+rVV10 in our DFT code (PAW, 480 eV, dipole correction) relaxed up to 6 Å on each side of the interface, and the same atoms of each slab alone, for up to three pairs of endings. The values are those of the pair with the highest work of separation less the cost of its two cuts, which is the potential's less what the bare slabs gain in DFT. Band edges are those of the unstrained bulk crystals in HSE06, plus any spin–orbit shift from r²SCAN in VASP, lined up by the atoms' potentials in each slab's middle, and followed to the interface along any field there.", "check_against_measurements": {"summary": "The barriers were compared with published measurements on 249 pairs, whatever face was measured and with a pair's two barriers related by its measured gap, and were 0.45 eV off for electrons and 0.53 for holes (root mean square), with the largest misses on wide gaps. Their differences between two substrates under one metal beat predicting none, though for electrons only narrowly without the gaps of over 5 eV, but those between two metals on one substrate didn't: they were 0.44 eV off against 0.38, though 70% of those measured at 0.2 eV or more had the right sign. The works were compared with those of 62 pairs, mostly from liquid drops on ceramics or glass and then raised by 28% (the median by which the solid metals' calculated surface energies exceed their liquids' measured surface tensions), and were 0.76 J/m² too high on average, most of all on nitrides, SiC and diamond, and their differences were worse than predicting none (1.04 against 0.54 J/m²). The dipole is unchecked. Where two metals' barriers were calculated to differ by 0.65 eV or more, the measured difference was typically a third of that, so a ranking of metals is the calculation's, and may not hold in real contacts. The 25 electron barriers that were calculated at 0.6 eV or less, with 1.5 eV or more for holes, were 0.5 eV too low on average. About a fifth of the library was added after this comparison: most of its magnets, ordered alloys and semimetals, every crystal of over 24 atoms, and those with Pr, Nd or a noble gas. Eleven electron barriers with those metals, seven of them Cr's, were then 0.77 eV off, or 0.43 without Cr on BN, which was 2.2 eV too low. Three more were stopped unfinished.", "properties": {"electron barrier": {"bar": "missed, with an error in a change of substrate of 0.63 eV, against a bar of 0.40 and 1.31 for predicting no change", "least_change_taken_as_resolved": "0.65 eV"}, "hole barrier": {"bar": "missed, with an error in a change of substrate of 0.80 eV, against a bar of 0.40 and 1.71 for predicting no change", "least_change_taken_as_resolved": "0.8 eV"}}, "failed": {"a barrier's change between two metals on one substrate": "an error of 0.44 eV, against a bar of 0.40 and 0.38 for predicting no change", "work of separation": "an error in a change of 1.04 J/m², against a bar of 0.45 and 0.54 for predicting no change"}}, "warnings": ["Nothing tests how far the two crystals would react in time, or whether this interface could be grown. Other faces, endings or oxygen contents can give very different values."], "caution": "Some of these results are doubtful; see the notes after them.", "substrate": {"formula": "RbHgF3", "space_group": "Pm-3m", "lattice_lengths_A": [4.53, 4.53, 4.53], "face": "(110)", "cells_in_the_ending": 1, "outer_planes_before_relaxing": "F, RbHgF at 1.6 Å (the cut goes through a plane of F₂, and leaves it partly filled, with F)", "on_the_relaxed_bare_face": "each element's outermost atom lies at a depth of 0.0 Å for F, 1.2 Å for Hg and 1.2 Å for Rb", "hse06_gap_eV": 2.22, "r2scan_rvv10_gap_without_spin_orbit_coupling_eV": 1.08, "spin_orbit_coupling_included": true, "bare_ionisation_energy_eV": 7.3, "bare_electron_affinity_eV": 5.07}, "film": {"formula": "PdCoO2", "space_group": "R-3m", "lattice_lengths_A": [2.817, 2.817, 17.74], "face": "(01-12)", "cells_in_the_ending": 1, "outer_planes_before_relaxing": "O, PdCo at 0.5 Å, O at 1.1 Å, O at 2.4 Å", "on_the_relaxed_bare_face": "each element's outermost atom lies at a depth of 0.0 Å for O, 0.5 Å for Co and 0.5 Å for Pd", "note": "The lattice lengths are the unstrained crystal's, and the bare levels the strained film's.", "bare_work_function_eV": 5.01}, "fit": "5 cells of PdCoO₂(01-12) on 3 of RbHgF₃(110), with [01-1-1] along [1-10], in 87.0 Å² and 205 atoms; the film is strained by +4.5% and −3.5% in the plane and −0.4% along its normal", "values": {"electron_barrier_eV": 1.2, "hole_barrier_eV": 1.02, "work_of_separation_J_per_m2": 1.29, "shortest_distance_across_A": 1.84, "interface_dipole_eV": -1.26}, "standard_errors": {}, "definitions": {"electron_barrier_eV": "The substrate's conduction edge less the Fermi level.", "hole_barrier_eV": "The Fermi level less the substrate's valence edge.", "work_of_separation_J_per_m2": "The energy to part the interface into two relaxed slabs, with the film still strained.", "shortest_distance_across_A": "The shortest distance between an atom of the substrate and one of the film.", "interface_dipole_eV": "How far joining raises the film's levels against the substrate's, from where a common vacuum level puts them."}, "search": ["the learned potential PET-MAD, with D3's dispersion, relaxed 32 placings, and has a work of separation of 1.19 J/m² for this one", "RbHgF₃ ends, before relaxing and in one cell of its face, in F, RbHgF at 1.6 Å (the cut goes through a plane of F₂, and leaves it partly filled, with F)", "PdCoO₂ ends, before relaxing and in one cell of its face, in O, PdCo at 0.5 Å, O at 1.1 Å, O at 2.4 Å"], "other_endings": [], "bonding": "shortest distance across 1.84 Å (Co–F, the film's atom first); contacts within 1.17 times their covalent radii and 0.7 Å of both atoms' shortest: Co–F 3.4 per nm² at 1.84–1.85 Å, Pd–Hg 4.6 per nm² at 2.70–2.83 Å, O–Rb 3.4 per nm² at 2.91–3.00 Å, Co–Rb 2.3 per nm² at 3.30–3.31 Å", "structure": {"cell_A": [[0.0, 6.406, 0.0], [-13.589, 0.0, 0.0], [0.0, 0.0, 46.08]], "symbols": "F Rb Hg F F F Rb Hg F F F Rb Hg F F F Rb Hg F F F Rb Hg F F F Rb Hg F F F Rb Hg F F F Rb Hg F F F Rb Hg F F F Rb Hg F F F Rb Hg F F F Rb Hg F F F Rb Hg F F F Rb Hg F F F Rb Hg F F F Rb Hg F F F Rb Hg F F F Rb Hg F F F Rb Hg F F F Rb Hg F F F Rb Hg F F O Co Pd O O Co Pd O O Co Pd O O Co Pd O O Co Pd O O Co Pd O O Co Pd O O Co Pd O O Co Pd O O Co Pd O O Co Pd O O Co Pd O O Co Pd O O Co Pd O O Co Pd O O Co Pd O O Co Pd O O Co Pd O O Co Pd O O Co Pd O O Co Pd O O Co Pd O O Co Pd O O Co Pd O O Co Pd O", "substrate_atoms": 105, "positions_from_the_learned_potential_A": [[-6.8, 4.7, 6.69], [-9.06, 5.85, 7.95], [-6.79, 2.96, 7.83], [-9.06, 2.86, 8.33], [-6.79, 1.02, 8.72], [-6.81, 4.53, 9.69], [-9.07, 3.27, 11.12], [-6.79, 0.03, 10.87], [-9.06, 0.18, 11.0], [-6.79, 4.8, 12.52], [-6.79, 1.6, 12.52], [-9.06, 0.0, 14.12], [-6.79, 3.2, 14.12], [-9.06, 3.2, 14.12], [-6.79, 1.6, 15.72], [-6.79, 4.8, 15.72], [-9.06, 3.2, 17.32], [-6.79, 0.0, 17.32], [-9.06, 0.0, 17.32], [-6.79, 4.8, 18.92], [-6.79, 1.6, 18.92], [-9.06, 0.0, 20.53], [-6.79, 3.2, 20.53], [-9.06, 3.2, 20.53], [-6.79, 1.6, 22.13], [-6.79, 4.8, 22.13], [-9.05, 3.32, 23.65], [-6.78, 0.02, 23.71], [-9.05, 0.02, 23.45], [-6.75, 4.7, 25.17], [-6.67, 1.66, 25.35], [-9.05, 0.34, 26.23], [-6.82, 3.29, 27.06], [-9.05, 3.07, 26.62], [-7.43, 5.47, 27.82], [-2.27, 4.7, 6.69], [-4.53, 5.85, 7.95], [-2.26, 2.96, 7.83], [-4.53, 2.86, 8.33], [-2.26, 1.02, 8.72], [-2.28, 4.53, 9.69], [-4.54, 3.27, 11.12], [-2.26, 0.03, 10.87], [-4.53, 0.18, 11.0], [-2.26, 4.8, 12.52], [-2.26, 1.6, 12.52], [-4.53, 0.0, 14.12], [-2.26, 3.2, 14.12], [-4.53, 3.2, 14.12], [-2.26, 1.6, 15.72], [-2.26, 4.8, 15.72], [-4.53, 3.2, 17.32], [-2.26, 0.0, 17.32], [-4.53, 0.0, 17.32], [-2.26, 4.8, 18.92], [-2.26, 1.6, 18.92], [-4.53, 0.0, 20.53], [-2.26, 3.2, 20.53], [-4.53, 3.2, 20.53], [-2.26, 1.6, 22.13], [-2.26, 4.8, 22.13], [-4.49, 3.22, 23.76], [-2.26, 6.4, 23.76], [-4.5, 0.1, 23.6], [-2.26, 4.61, 25.19], [-2.26, 1.58, 25.5], [-4.55, 0.04, 26.42], [-2.26, 3.21, 27.2], [-4.55, 3.38, 26.8], [-2.25, 5.56, 27.8], [-11.33, 4.7, 6.69], [-13.59, 5.85, 7.95], [-11.32, 2.96, 7.83], [-13.59, 2.86, 8.33], [-11.32, 1.02, 8.72], [-11.34, 4.53, 9.69], [-0.01, 3.27, 11.12], [-11.32, 0.03, 10.87], [-13.59, 0.18, 11.0], [-11.32, 4.8, 12.52], [-11.32, 1.6, 12.52], [0.0, 0.0, 14.12], [-11.32, 3.2, 14.12], [0.0, 3.2, 14.12], [-11.32, 1.6, 15.72], [-11.32, 4.8, 15.72], [0.0, 3.2, 17.32], [-11.32, 0.0, 17.32], [0.0, 0.0, 17.32], [-11.32, 4.8, 18.92], [-11.32, 1.6, 18.92], [0.0, 0.0, 20.53], [-11.32, 3.2, 20.53], [0.0, 3.2, 20.53], [-11.32, 1.6, 22.13], [-11.32, 4.8, 22.13], [-0.03, 3.23, 23.76], [-11.33, 0.02, 23.71], [-0.01, 0.08, 23.6], [-11.35, 4.7, 25.17], [-11.44, 1.66, 25.35], [-13.56, 0.05, 26.42], [-11.28, 3.29, 27.06], [-13.55, 3.39, 26.81], [-10.64, 5.47, 27.83], [-9.04, 1.6, 39.39], [-7.68, 2.71, 38.89], [-9.04, 6.07, 38.88], [-9.04, 4.02, 38.51], [-7.68, 2.42, 37.08], [-9.04, 3.64, 36.62], [-7.68, 0.42, 36.58], [-7.68, 4.85, 36.11], [-9.04, 3.2, 34.77], [-7.68, 4.41, 34.27], [-9.04, 1.21, 34.27], [-9.04, 5.63, 33.76], [-7.68, 3.99, 32.42], [-9.04, 5.21, 31.9], [-7.69, 2.0, 31.95], [-7.69, 0.03, 31.41], [-9.04, 4.8, 30.03], [-7.66, 6.06, 29.57], [-9.04, 2.75, 29.62], [-9.04, 0.82, 29.13], [-11.76, 1.6, 39.39], [-10.4, 2.71, 38.89], [-11.75, 6.07, 38.88], [-11.76, 4.02, 38.51], [-10.4, 2.42, 37.08], [-11.76, 3.64, 36.62], [-10.4, 0.42, 36.58], [-10.4, 4.85, 36.11], [-11.76, 3.2, 34.77], [-10.4, 4.41, 34.27], [-11.76, 1.21, 34.27], [-11.75, 5.63, 33.78], [-10.4, 3.99, 32.42], [-11.75, 5.21, 31.93], [-10.39, 2.0, 31.95], [-10.39, 0.03, 31.42], [-11.77, 4.81, 30.08], [-10.42, 6.06, 29.57], [-11.76, 2.79, 29.66], [-11.79, 0.86, 29.19], [-0.89, 1.6, 39.39], [-13.12, 2.71, 38.89], [-0.88, 6.07, 38.88], [-0.89, 4.02, 38.51], [-13.12, 2.42, 37.08], [-0.89, 3.64, 36.62], [-13.12, 0.42, 36.58], [-13.12, 4.85, 36.11], [-0.89, 3.2, 34.77], [-13.12, 4.41, 34.27], [-0.89, 1.21, 34.27], [-0.89, 5.63, 33.77], [-13.12, 4.0, 32.43], [-0.9, 5.21, 31.92], [-13.12, 2.02, 31.97], [-13.12, 0.03, 31.49], [-0.89, 4.82, 30.05], [-13.12, 6.14, 29.7], [-0.88, 2.8, 29.63], [-0.86, 0.86, 29.17], [-3.61, 1.6, 39.39], [-2.25, 2.71, 38.89], [-3.6, 6.07, 38.88], [-3.61, 4.02, 38.51], [-2.25, 2.42, 37.08], [-3.61, 3.64, 36.62], [-2.25, 0.42, 36.58], [-2.25, 4.85, 36.11], [-3.6, 3.2, 34.77], [-2.25, 4.41, 34.27], [-3.6, 1.21, 34.27], [-3.6, 5.63, 33.77], [-2.25, 4.0, 32.42], [-3.6, 5.21, 31.92], [-2.25, 2.01, 31.95], [-2.25, 0.04, 31.42], [-3.61, 4.83, 30.05], [-2.25, 6.08, 29.57], [-3.61, 2.8, 29.63], [-3.64, 0.86, 29.17], [-6.32, 1.6, 39.39], [-4.96, 2.71, 38.89], [-6.32, 6.07, 38.88], [-6.32, 4.02, 38.51], [-4.96, 2.42, 37.08], [-6.32, 3.64, 36.62], [-4.96, 0.42, 36.58], [-4.96, 4.85, 36.11], [-6.32, 3.2, 34.77], [-4.96, 4.41, 34.27], [-6.32, 1.21, 34.27], [-6.33, 5.63, 33.78], [-4.96, 4.0, 32.43], [-6.33, 5.21, 31.93], [-4.96, 2.02, 31.97], [-4.96, 0.03, 31.49], [-6.31, 4.81, 30.08], [-4.96, 6.14, 29.7], [-6.31, 2.79, 29.66], [-6.29, 0.86, 29.19]], "relaxed_positions_A": [[-6.8, 4.7, 6.69], [-9.06, 5.85, 7.95], [-6.79, 2.96, 7.83], [-9.06, 2.86, 8.33], [-6.79, 1.02, 8.72], [-6.81, 4.53, 9.69], [-9.07, 3.27, 11.12], [-6.79, 0.03, 10.87], [-9.06, 0.18, 11.0], [-6.79, 4.8, 12.52], [-6.79, 1.6, 12.52], [-9.06, 0.0, 14.12], [-6.79, 3.2, 14.12], [-9.06, 3.2, 14.12], [-6.79, 1.6, 15.72], [-6.79, 4.8, 15.72], [-9.06, 3.2, 17.32], [-6.79, 0.0, 17.32], [-9.06, 0.0, 17.32], [-6.79, 4.8, 18.92], [-6.79, 1.6, 18.92], [-9.06, 0.0, 20.53], [-6.79, 3.2, 20.53], [-9.06, 3.2, 20.53], [-6.79, 1.6, 22.13], [-6.79, 4.8, 22.13], [-9.05, 3.31, 23.59], [-6.78, 0.02, 23.71], [-9.05, 0.04, 23.43], [-6.74, 4.69, 25.16], [-6.64, 1.63, 25.36], [-9.05, 0.31, 26.21], [-6.84, 3.26, 27.04], [-9.05, 3.09, 26.48], [-7.47, 5.42, 27.83], [-2.27, 4.7, 6.69], [-4.53, 5.85, 7.95], [-2.26, 2.96, 7.83], [-4.53, 2.86, 8.33], [-2.26, 1.02, 8.72], [-2.28, 4.53, 9.69], [-4.54, 3.27, 11.12], [-2.26, 0.03, 10.87], [-4.53, 0.18, 11.0], [-2.26, 4.8, 12.52], [-2.26, 1.6, 12.52], [-4.53, 0.0, 14.12], [-2.26, 3.2, 14.12], [-4.53, 3.2, 14.12], [-2.26, 1.6, 15.72], [-2.26, 4.8, 15.72], [-4.53, 3.2, 17.32], [-2.26, 0.0, 17.32], [-4.53, 0.0, 17.32], [-2.26, 4.8, 18.92], [-2.26, 1.6, 18.92], [-4.53, 0.0, 20.53], [-2.26, 3.2, 20.53], [-4.53, 3.2, 20.53], [-2.26, 1.6, 22.13], [-2.26, 4.8, 22.13], [-4.5, 3.2, 23.73], [-2.26, 6.39, 23.76], [-4.5, 0.11, 23.59], [-2.26, 4.59, 25.18], [-2.26, 1.55, 25.5], [-4.55, -0.03, 26.41], [-2.26, 3.19, 27.17], [-4.56, 3.4, 26.79], [-2.25, 5.52, 27.8], [-11.33, 4.7, 6.69], [-13.59, 5.85, 7.95], [-11.32, 2.96, 7.83], [-13.59, 2.86, 8.33], [-11.32, 1.02, 8.72], [-11.34, 4.53, 9.69], [-0.01, 3.27, 11.12], [-11.32, 0.03, 10.87], [-13.59, 0.18, 11.0], [-11.32, 4.8, 12.52], [-11.32, 1.6, 12.52], [0.0, 0.0, 14.12], [-11.32, 3.2, 14.12], [0.0, 3.2, 14.12], [-11.32, 1.6, 15.72], [-11.32, 4.8, 15.72], [0.0, 3.2, 17.32], [-11.32, 0.0, 17.32], [0.0, 0.0, 17.32], [-11.32, 4.8, 18.92], [-11.32, 1.6, 18.92], [0.0, 0.0, 20.53], [-11.32, 3.2, 20.53], [0.0, 3.2, 20.53], [-11.32, 1.6, 22.13], [-11.32, 4.8, 22.13], [-0.02, 3.2, 23.73], [-11.33, 0.02, 23.71], [-0.02, 0.1, 23.58], [-11.37, 4.69, 25.16], [-11.46, 1.63, 25.35], [-13.55, -0.03, 26.4], [-11.26, 3.26, 27.04], [-13.54, 3.4, 26.8], [-10.62, 5.42, 27.83], [-9.04, 1.65, 39.36], [-7.68, 2.76, 38.86], [-9.04, 6.12, 38.85], [-9.04, 4.07, 38.48], [-7.68, 2.46, 37.05], [-9.04, 3.68, 36.59], [-7.68, 0.47, 36.55], [-7.68, 4.89, 36.08], [-9.04, 3.24, 34.74], [-7.68, 4.46, 34.24], [-9.04, 1.25, 34.24], [-9.04, 5.68, 33.74], [-7.68, 4.01, 32.4], [-9.04, 5.23, 31.88], [-7.69, 2.02, 31.92], [-7.69, 0.05, 31.4], [-9.04, 4.79, 30.03], [-7.67, 6.05, 29.55], [-9.04, 2.73, 29.61], [-9.04, 0.81, 29.08], [-11.76, 1.65, 39.36], [-10.4, 2.76, 38.86], [-11.76, 6.12, 38.85], [-11.76, 4.07, 38.48], [-10.4, 2.46, 37.05], [-11.76, 3.68, 36.59], [-10.4, 0.47, 36.55], [-10.4, 4.89, 36.08], [-11.76, 3.24, 34.74], [-10.4, 4.46, 34.24], [-11.76, 1.25, 34.24], [-11.76, 5.67, 33.75], [-10.4, 4.01, 32.4], [-11.75, 5.23, 31.9], [-10.4, 2.02, 31.92], [-10.39, 0.05, 31.4], [-11.78, 4.81, 30.07], [-10.42, 6.05, 29.55], [-11.76, 2.77, 29.64], [-11.79, 0.84, 29.15], [-0.89, 1.65, 39.36], [-13.12, 2.76, 38.86], [-0.88, 6.12, 38.85], [-0.89, 4.07, 38.48], [-13.12, 2.46, 37.05], [-0.89, 3.68, 36.59], [-13.12, 0.47, 36.55], [-13.12, 4.89, 36.08], [-0.89, 3.24, 34.74], [-13.12, 4.46, 34.24], [-0.89, 1.25, 34.24], [-0.89, 5.67, 33.75], [-13.12, 4.01, 32.4], [-0.9, 5.23, 31.9], [-13.12, 2.03, 31.94], [-13.12, 0.04, 31.47], [-0.89, 4.82, 30.05], [-13.12, 6.13, 29.67], [-0.88, 2.78, 29.61], [-0.86, 0.84, 29.13], [-3.61, 1.65, 39.36], [-2.25, 2.76, 38.86], [-3.6, 6.12, 38.85], [-3.61, 4.07, 38.48], [-2.25, 2.46, 37.05], [-3.61, 3.68, 36.59], [-2.25, 0.47, 36.55], [-2.25, 4.89, 36.08], [-3.61, 3.24, 34.74], [-2.25, 4.46, 34.24], [-3.61, 1.25, 34.24], [-3.6, 5.67, 33.75], [-2.25, 4.01, 32.4], [-3.6, 5.23, 31.9], [-2.25, 2.03, 31.91], [-2.25, 0.06, 31.41], [-3.61, 4.82, 30.05], [-2.25, 6.08, 29.56], [-3.61, 2.78, 29.61], [-3.64, 0.84, 29.13], [-6.33, 1.65, 39.36], [-4.97, 2.76, 38.86], [-6.32, 6.12, 38.85], [-6.32, 4.07, 38.48], [-4.97, 2.46, 37.05], [-6.32, 3.68, 36.59], [-4.96, 0.47, 36.55], [-4.97, 4.89, 36.08], [-6.32, 3.24, 34.74], [-4.97, 4.46, 34.24], [-6.32, 1.25, 34.24], [-6.33, 5.67, 33.75], [-4.96, 4.01, 32.4], [-6.33, 5.23, 31.9], [-4.96, 2.03, 31.94], [-4.96, 0.04, 31.47], [-6.31, 4.81, 30.07], [-4.96, 6.13, 29.67], [-6.32, 2.77, 29.64], [-6.29, 0.84, 29.15]], "largest_force_eV_per_A": 0.077}, "notes_on_the_results": {"known_limit": "Against measurements of liquid metals on crystals with a gap, this method's works of separation did worse than predicting no change. They are those of ideal, clean faces, and can be many times the measured ones, above all on diamond, SiC and nitrides. ", "warnings": ["RbHgF₃'s bare levels, and so the dipole, are those of its partly filled plane, and may be far from a real surface's. So may the line-up, where the crystals hardly bond."]}, "run_times": ["structure search with the learned potential PET-MAD and D3 (205 atoms): 633 s on 16 vCPUs (AMD EPYC).", "r²SCAN+rVV10 potentials and edges of a bulk crystal in our DFT code (5 atoms): 4 s on 16 vCPUs (AMD EPYC).", "HSE06 band edges of a bulk crystal in our DFT code (5 atoms): 5 s on 16 vCPUs (AMD EPYC).", "r²SCAN+rVV10 relaxation of a slab in our DFT code, 3 runs (100 to 205 atoms): 203 to 2,394 s each on 16 vCPUs (Intel Xeon).", "r²SCAN+rVV10 single point of a slab in our DFT code (205 atoms): 692 s on 60 vCPUs (Intel Xeon).", "r²SCAN+rVV10 single point of a slab in our DFT code, 2 runs (100 to 105 atoms): 335 to 534 s each on 16 vCPUs (Intel Xeon)."]}